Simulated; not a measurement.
{"series": "Local modes of v_B–H_i in bulk hexagonal BN, by charge", "what_changes": "the charge", "about": "These values are gathered from the members' own records, and the series may have further members that aren't given here. A pair of members is compared in the methods that have both. The methods disagree on it if two put it in opposite orders, each by more than any stated margin, and it's otherwise too close to tell if one is within that margin. Signs are counted likewise. A percentage is null where the mean size is within the margin. Agreement between methods doesn't show that they're right.", "quantities": [{"quantity": "the harmonic wavenumber of the highest local vibrational mode of the defect's light atoms and their neighbours, in cm⁻¹", "methods_and_checks": ["Plane-wave PAW DFT in VASP, by finite displacements, in cells of 64 to 224 sites. Each method relaxes the defect itself, on one fixed lattice. A mode counts as local only outside the host's phonon bands, so a defect with none may still vibrate faster than one whose mode lies in a gap between them. Another method's value is for the mode that is highest in r²SCAN, though it may not be that method's own highest. It's r²SCAN's value times their ratio, which may be from a smaller cell or fewer k-points. A small v is a vacancy. For modes of H, r²SCAN passed a check against 43 measured lines, mostly stretches, in Si, Ge, III–V and II–VI compounds and oxides. Taking the anharmonic fundamental where one is given, it was 3.3% off on average and 12% at worst, and its changes between defects in one host were 15% off, with the right sign in all 61 that were over 3%. Ten of those stretches have only a harmonic value, which was 5% too high on average. With the same anharmonic shifts, HSE06 was about 4% off (mostly too high), PBEsol 6% (mostly too low) and RPBE 3%."], "members": [{"member": "-2", "note": "In r²SCAN it lies 77% above the host's phonon bands. The light atom with the largest share is H (92%), which is nearest to N at 1.06 Å. Its form may be metastable in r²SCAN.", "r²SCAN": 2727.0, "HSE06": 2833.0, "PBEsol": 2382.0, "RPBE": 2593.0}, {"member": "-1", "note": "In r²SCAN it lies 111% above the host's phonon bands. The light atom with the largest share is H (93%), which is nearest to N at 1.02 Å.", "r²SCAN": 3254.0, "HSE06": 3291.0, "PBEsol": 3080.0, "RPBE": 3189.0}, {"member": "0", "note": "In r²SCAN it lies 116% above the host's phonon bands. The light atom with the largest share is H (93%), which is nearest to N at 1.02 Å.", "r²SCAN": 3323.0, "HSE06": 3405.0, "PBEsol": 3114.0, "RPBE": 3279.0}], "agreement": {"margin": 10.0, "all methods": {"on_each_member's_sign": {"agree": 3, "disagree": 0}, "on_each_pair's_order": {"agree": 3, "disagree": 0}}, "HSE06 against r²SCAN": {"on_each_member's_sign": {"agree": 3, "disagree": 0}, "on_each_pair's_order": {"agree": 3, "disagree": 0}, "mean_difference": 75.0, "mean_absolute_difference_as_percent_of_the_mean_size": 2.4, "mean_absolute_difference_in_changes_between_members_as_percent_of_their_mean_size": 11.6}, "PBEsol against r²SCAN": {"on_each_member's_sign": {"agree": 3, "disagree": 0}, "on_each_pair's_order": {"agree": 3, "disagree": 0}, "mean_difference": -243.0, "mean_absolute_difference_as_percent_of_the_mean_size": 7.8, "mean_absolute_difference_in_changes_between_members_as_percent_of_their_mean_size": 28.7}, "RPBE against r²SCAN": {"on_each_member's_sign": {"agree": 3, "disagree": 0}, "on_each_pair's_order": {"agree": 3, "disagree": 0}, "mean_difference": -81.0, "mean_absolute_difference_as_percent_of_the_mean_size": 2.6, "mean_absolute_difference_in_changes_between_members_as_percent_of_their_mean_size": 15.1}}}]}